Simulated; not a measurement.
{"property": "segregation of a dopant, solute or vacancy to a planar fault", "host": "Ge", "host_structure": "hexagonal-diamond", "fault": "I3 (T2) stacking fault on (0 0 0 1)", "guest": "interstitial Na, at a charge of +1", "series": ["Interstitials at the I3 (T2) stacking fault on (0 0 0 1) in hexagonal-diamond Ge"], "definition": "A segregation energy is that of the cell with the guest at a site, less that with it at the reference, 13.2 Å from the fault's middle. A negative one means that the fault binds the guest. The cell has a uniform background of opposite charge, and no free carriers. The record is for this charge alone, which needn't be the stable one.", "method": "r²SCAN in VASP 6.6.1, with plane waves and PAW, in a fixed periodic cell of 192 sites, in which the faults lie 26 Å apart and the guest 13.9 Å from its images. The learned potential PET-MAD, which knows no charge, relaxed 16 starts, in the empty spheres and bonds near the fault and far from it. r²SCAN relaxed every atom from 12 starts, among them the potential's lowest forms, shaken and without symmetry. It took the PAW files Ge and Na_pv, and our own optimiser moved the atoms. Any Bader charges are critic2's, on VASP's grid, and any moments are within the PAW spheres. The plane waves had a cutoff of 350 eV, with Gaussian smearing of 0.01 eV, and energies are taken to zero width. The k-mesh was 2×2×1, shifted off Γ. Each final structure was run with and without spin, unless it had closed shells and a gap of over 0.4 eV, and the lower state kept. HSE06 and PBEsol repeated the main sites as single points on r²SCAN's structures, at 350 and 350 eV. The structures were scaled by 1.004 for PBEsol, which brings the pure host to that functional's own volume. HSE06 began from r²SCAN's spin, at the one k-point (¼, ¼, ¼) and with a coarser grid for the orbitals, and its energies add r²SCAN's change from those to its own mesh and grid. There is no spin–orbit coupling, and no vibration or temperature. Neighbours are listed out to 2.99 Å, or to 1.22 times the nearest one's distance if that is more. The clean fault's and the perfect crystal's values are from smaller cells, with their own meshes and cutoffs. VASP's warning BRMIX is harmless where it comes from starting a charged cell with neutral atoms' densities.", "known_errors": "No segregation energy has been checked against a measurement. Wider or longer cells moved ten guests' energies by 0.003 eV (3%) on average, and at most by 0.019. A search with about three times the starts, and harder shakes, changed one of 32 cases drawn at random by over 0.01 eV: an interstitial H, by 0.08. None of those guests had a lone pair. Any checks and tests that are quoted were made in another program, our DFT code, on like cells. On 33 cases in semiconductors, the two programs' segregation energies differed on average by 0.005 eV (2%) in r²SCAN and 0.004 (2%) in HSE06, and at most by 0.04 of 1.5 eV.", "segregation_energy_on_the_lowest_site_found_in_or_beside_the_fault_eV": {"r2SCAN": 0.016, "HSE06": 0.015, "PBEsol": 0.017}, "agreement": "The methods agree on the sign. They span 0.002, or 13% of their mean size.", "sites": [{"height_ang": 0.01, "segregation_energy_eV": {"r2SCAN": 0.016, "HSE06": 0.015, "PBEsol": 0.017}, "r2SCAN": {"neighbours_ang": "5 Ge at 2.730, 1 Ge at 2.733, 3 Ge at 3.112, 3 Ge at 3.119", "bader_charge_e": 0.8, "gap_on_a_mesh_that_misses_the_band_edges_eV": 0.65}}, {"height_ang": -2.89, "segregation_energy_eV": {"r2SCAN": 0.529}, "r2SCAN": {"neighbours_ang": "1 Ge at 2.596, 3 Ge at 2.605, 1 Ge at 2.871, 2 Ge at 2.882, 2 Ge at 2.889, 1 Ge at 2.898", "bader_charge_e": 0.8, "gap_on_a_mesh_that_misses_the_band_edges_eV": 0.65}}, {"height_ang": 3.69, "segregation_energy_eV": {"r2SCAN": 0.529}, "r2SCAN": {"neighbours_ang": "2 Ge at 2.600, 2 Ge at 2.606, 2 Ge at 2.877, 2 Ge at 2.885, 2 Ge at 2.893", "bader_charge_e": 0.8, "gap_on_a_mesh_that_misses_the_band_edges_eV": 0.66}}, {"height_ang": -13.19, "role": "the reference", "stands_at_eV": 0.0, "r2SCAN": {"neighbours_ang": "3 Ge at 2.728, 3 Ge at 2.732, 2 Ge at 3.112, 3 Ge at 3.116, 1 Ge at 3.122", "bader_charge_e": 0.8, "gap_on_a_mesh_that_misses_the_band_edges_eV": 0.73}}], "clean_fault_r2SCAN": {"energy_mJ_per_m2": -93.2, "expansion_along_the_normal_ang": -0.052, "volume_for_each_site_ang3": 22.84}, "perfect_crystal_r2SCAN": {"space_group": "P6_3/mmc (194)", "unstrained_cell_to_which_the_indices_refer": {"a_ang": 4.0, "b_ang": 4.0, "c_ang": 6.608, "alpha": 90.0, "beta": 90.0, "gamma": 120.0}, "bulk_modulus_at_fixed_shape_and_sites_GPa": 74, "unstrained_gap_on_its_own_denser_mesh_eV": 0.1}, "structures_r2SCAN": {"about": "The atoms are those nearest the guest, in Å from it, with z along the fault's normal.", "cell_ang": [[11.999, -6.927, 0.0], [0.0, 13.855, 0.0], [0.0, 0.0, 26.379]], "at_a_height_of_0.01_ang": ["Na 0.000 0.000 0.000", "Ge -2.091 -1.207 1.270", "Ge -0.001 2.416 1.270", "Ge 2.092 -1.208 1.271", "Ge -2.089 -1.207 -1.280", "Ge 0.001 2.414 -1.280", "Ge 2.091 -1.207 -1.280", "Ge 2.013 1.162 2.069", "Ge 0.001 -2.324 2.070", "Ge -2.012 1.163 2.070", "Ge 0.002 -2.323 -2.080", "Ge -2.011 1.163 -2.080", "Ge 2.013 1.162 -2.081"], "at_the_reference": ["Na 0.000 0.000 0.000", "Ge -2.089 1.209 1.268", "Ge 0.005 -2.417 1.267", "Ge -2.088 1.208 -1.275", "Ge 2.096 1.207 1.267", "Ge 0.006 -2.416 -1.275", "Ge 2.096 1.206 -1.275", "Ge -2.009 -1.163 2.070", "Ge 0.003 2.324 2.071", "Ge -2.009 -1.163 -2.079", "Ge 2.018 -1.164 2.070", "Ge 0.004 2.323 -2.079", "Ge 2.018 -1.164 -2.078"]}, "run_times": ["r²SCAN relaxation of the perfect crystal, in VASP (4 atoms): 275 s on 16 vCPUs (AMD EPYC).", "r²SCAN relaxation of a fault, with single points of it and of the perfect crystal, in VASP (16 atoms): 257 s on 32 vCPUs (AMD EPYC).", "a search of a guest's sites and forms on the learned potential PET-MAD (192 atoms): 195 s on 16 vCPUs (AMD EPYC).", "r²SCAN runs of the wide cell without a guest, in VASP, 2 runs (192 atoms): 829 to 2,757 s each on 32 vCPUs (AMD EPYC).", "r²SCAN relaxation and single point of a guest at one site, in VASP, 12 runs (193 atoms): 1,198 to 5,053 s each on 32 vCPUs (AMD EPYC, Intel Xeon).", "HSE06 single points on r²SCAN's structures, in VASP, 2 runs (193 atoms): 2,303 to 2,622 s each on 32 vCPUs (AMD EPYC).", "PBEsol search for the perfect crystal's volume, in VASP (4 atoms): 21 s on 16 vCPUs (AMD EPYC).", "PBEsol single points on r²SCAN's structures, in VASP, 2 runs (193 atoms): 226 to 820 s each on 32 vCPUs (AMD EPYC, Intel Xeon)."]}